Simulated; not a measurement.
{"formula": "La2ScTaO7", "space_group": "Imma", "property": "orbital make-up of the electronic states", "method": {"name": "r²SCAN, with Löwdin's projections of the states", "program": "our DFT code", "known_error": "In our tests on 61 crystals, our DFT code and VASP agreed within 0.05 eV on a centre and 1 point on a share nine times in ten, but another choice of orbitals often changes a share by 10 to 60% of itself, and typically moves a centre by 0.1 eV, or by 0.3 for an early metal's d and 0.7 for a metal's p."}, "notes": ["Our DFT code projects the states on free atoms' orbitals, made orthogonal by Löwdin's method, and our own script averages over energy, so counts and shares are approximate.", "A shell's centre is the mean energy of the middle 80% of its filled states, over all its element's atoms, and its marks are the means around their 10% and 90% points. Its count includes its share of the bonds, so a formally empty shell has one too.", "What a shell has below the lowest energy that is counted, as in the 2s bands of N, O and F, is left out, so its count can be short.", "Energies are from the valence-band top, and states are counted down to −12 eV. A shell may have gaps between its marks, so its centre is a mean and needn't be a level. Weight in a distant band can pull a mark far out, and the centre too.", "The shares of the highest filled and the lowest empty state are means over any states that are degenerate with them. Those within 0.3 eV can differ, since a flatter band nearby can outweigh that state.", "The rest of the states lies in shells that aren't named, such as most elements' outer s, or in no orbital, as between the atoms. Most metals' empty p shells aren't projected on, so their neighbours' counts and shares take in part of that weight.", "The d shells of La and Sc are wide enough to take in part of the neighbours' states, so their weight in the filled states can be too high.", "The f shell of La is empty in the free atom, so its count is mixed in from other states, and its weight in the filled states depends much on the projection.", "r²SCAN puts the empty f levels of La too low, so their share of the lowest empty states can be too high.", "These states are calculated without spin–orbit coupling, which would split Ta 5d.", "The remaining notes are on the crystal's structure and ground state.", "In a wide-gap oxide of Ti, V, Nb, Ta, Mo or W, the gap in r²SCAN is typically 0 to 15% below the measured edge of absorption, by our tests."], "structure": {"cell": {"a": 7.511, "b": 7.59, "c": 10.667}, "sites": [["La", "4a", 0, 0, 0], ["La", "4c", 0.25, 0.25, 0.25], ["Sc", "4d", 0.25, 0.25, 0.75], ["Ta", "4b", 0, 0, 0.5], ["O", "4e", 0, 0.25, 0.1281], ["O", "4e", 0, 0.25, 0.4371], ["O", "4e", 0, 0.25, 0.8415], ["O", "16j", 0.1931, 0.0375, 0.624]], "relaxed_in": "r²SCAN", "starting_structure": "a guess, made by putting other elements into another crystal's structure, and relaxing or resizing it with learned potentials"}, "values": {"filled_shells": {"La 5d": {"electrons_per_atom": 1.1, "centre_eV": -2.7, "lower_mark_eV": -4.0, "upper_mark_eV": -1.2}, "La 4f": {"electrons_per_atom": 0.2, "centre_eV": -1.67, "lower_mark_eV": -3.3, "upper_mark_eV": -0.5}, "Sc 3d": {"electrons_per_atom": 1.1, "centre_eV": -2.19, "lower_mark_eV": -3.9, "upper_mark_eV": -0.8}, "Ta 5d": {"electrons_per_atom": 2.3, "centre_eV": -3.81, "lower_mark_eV": -4.8, "upper_mark_eV": -2.3}, "O 2p": {"electrons_per_atom": 4.9, "centre_eV": -2.13, "lower_mark_eV": -4.0, "upper_mark_eV": -0.7}}, "shares_within_0.3_eV_of_the_valence_band_top_percent": {"O 2p": 92, "La 4f": 2, "Sc 3d": 1, "La 5d": 1, "the rest": 3}, "shares_within_0.3_eV_of_the_conduction_band_bottom_percent": {"Ta 5d": 63, "O 2p": 12, "La 4f": 9, "La 5d": 9, "Sc 3d": 4, "the rest": 3}, "shares_of_the_highest_filled_state_percent": {"O 2p": 97, "La 4f": 1, "the rest": 2}, "shares_of_the_lowest_empty_state_percent": {"Ta 5d": 75, "O 2p": 8, "Sc 3d": 5, "La 5d": 5, "La 4f": 4, "the rest": 2}}, "ground_state": {"method": "r²SCAN", "program": "our DFT code", "energy_above_hull_meV_per_atom": 0, "magnetic_order": "none"}, "run_times": {"this_property": ["Our DFT code, r²SCAN single point with density of states (22 atoms, 5×5×5 k-mesh, 11×11×11 k-mesh for the density of states): 49 s on 16 vCPUs (AMD EPYC)."]}}